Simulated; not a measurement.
{"title": "Ordered monolayers of R–COOH (R = dodecyl) on bare AlN(10-10)", "method": "Plane-wave PAW DFT in VASP 6.6.1, at 0 K with no vibrations. rev-vdW-DF2 relaxed the structures, and r²SCAN+rVV10, optB88-vdW and BEEF-vdW are single points on those. The three vdW-DFs use VASP's recommended PAW datasets at 500 eV, and r²SCAN+rVV10 harder ones at 600 eV. The single points have real-space projectors, a dipole correction and on a metal a finer mesh of k-points than the relaxations. Smearing is Gaussian, of 0.15 eV on a metal and otherwise 0.03, and energies are extrapolated to none. At each density, rigid molecules with extended chains were packed from random starts, the learned potential PET-MAD-S with D3 relaxed and varied the best of those, and DFT relaxed the lowest few. The free molecule is the lowest of up to four conformers, with its chain extended. A second search on the potential began from the lowest arrangements of the heads and their protons that it had found with ethyl tails.", "known_errors": "This kind of calculation missed our marks against measured monolayers, each of which was compared at its measured density, or else at the one with the lowest energy per molecule. For 33 layers the change of work function was off by 0.5 to 0.6 eV (69 to 87%, by the functional), mostly too negative, which is about as poor as guessing one value. Only 8 of those were measured from a clean face, and there rev-vdW-DF2 was off by 0.4 eV (56%). The tilts of 22 were off by 23° (109%), mostly too large. The thicknesses of 13 were off by 18%, and the densities of 18 by 19%, both mostly too small. The energies are unchecked. A second, harder search of 55 random layers found a packing over 0.1 eV lower for 3 of them, by up to 0.3 eV (16%). It moved their changes of work function, which depend strongly on the packing, by about 0.14 eV (12%) on average, and by up to 1.6 eV. Finer k-points moved 16 layers' energies by at most 0.02 eV (0.3% on average). The layer is a perfect crystal with at most three molecules in its cell, on a flat face. So small a cell can space the heads unevenly, which overstates a layer's crowding. A real layer has disordered chains, domains and pinholes, and may rebuild the face, as thiolates do on Cu, Ag and Au by binding adatoms. The search started from the stated form of the head, with acidic protons free to move, so another form may be lower. No barrier to forming the layer, or to its falling apart, was calculated. The energies leave out the entropy that a gas loses on binding, and any solvent, so they don't by themselves say which density forms. ", "face": {"name": "bare AlN(10-10)", "made": "The slab was cut from the bulk crystal, with 4 bilayers and a bare, relaxed back. The lowest 2 are held. It keeps the lattice constants of r²SCAN+rVV10, and was relaxed again in each layer's own cell."}, "molecule": {"formula": "C₁₃H₂₆O₂", "smiles": "OC(=O)CCCCCCCCCCCC", "R": "dodecyl"}, "equation": "R–COOH → RCOO* + H*", "notation": "* marks what is on the face, and a negative energy is downhill from the clean face and the gas. The H* is on one of the face's anions. A tilt is from the face's normal, and the thickness runs from the clean face's highest atom to each molecule's highest, both other than H, and is averaged over the cell's molecules. The change of work function is that of the vacuum level over the face, against that under the slab. It leaves out band bending.", "layers": [{"molecules_per_nm²": 4.32, "area_per_molecule_Å²": 23.2, "molecules_in_the_cell": 2, "k_points": "2×3", "energy_of_the_equation_per_molecule_eV": {"rev-vdW-DF2": -4.87, "r²SCAN+rVV10": -5.09, "optB88-vdW": -5.41, "BEEF-vdW": -4.63}, "energy_per_area_in_rev-vdW-DF2_eV_per_nm²": -21.1, "change_of_work_function_eV": {"rev-vdW-DF2": -0.52, "r²SCAN+rVV10": -0.49, "optB88-vdW": -0.51, "BEEF-vdW": -0.39}, "tilt_of_each_tail_degrees": [38, 37], "thickness_Å": 14.9, "gauche_bonds_within_the_cell's_tails": 0, "each_molecule's_bonds_to_the_face_Å": ["O–Al 1.85, O–Al 1.88", "O–Al 1.78"], "packings_relaxed_with_the_potential": 479, "DFT's_other_packings_above_it_eV_per_molecule": [0.02, 0.05, 0.1, 0.13]}, {"molecules_per_nm²": 3.24, "area_per_molecule_Å²": 30.9, "molecules_in_the_cell": 1, "k_points": "3×3", "energy_of_the_equation_per_molecule_eV": {"rev-vdW-DF2": -5.43, "r²SCAN+rVV10": -5.71, "optB88-vdW": -5.94, "BEEF-vdW": -5.14}, "energy_per_area_in_rev-vdW-DF2_eV_per_nm²": -17.6, "change_of_work_function_eV": {"rev-vdW-DF2": -1.5, "r²SCAN+rVV10": -1.51, "optB88-vdW": -1.5, "BEEF-vdW": -1.41}, "tilt_of_each_tail_degrees": [52], "thickness_Å": 11.5, "gauche_bonds_within_the_cell's_tails": 0, "each_molecule's_bonds_to_the_face_Å": ["O–Al 1.85, O–Al 1.92"], "packings_relaxed_with_the_potential": 237, "DFT's_other_packings_above_it_eV_per_molecule": [0.04, 0.06]}, {"molecules_per_nm²": 2.59, "area_per_molecule_Å²": 38.6, "molecules_in_the_cell": 2, "k_points": "2×3", "energy_of_the_equation_per_molecule_eV": {"rev-vdW-DF2": -5.35, "r²SCAN+rVV10": -5.63, "optB88-vdW": -5.85, "BEEF-vdW": -5.03}, "energy_per_area_in_rev-vdW-DF2_eV_per_nm²": -13.9, "change_of_work_function_eV": {"rev-vdW-DF2": -1.48, "r²SCAN+rVV10": -1.5, "optB88-vdW": -1.49, "BEEF-vdW": -1.41}, "tilt_of_each_tail_degrees": [65, 60], "thickness_Å": 9.4, "gauche_bonds_within_the_cell's_tails": 1, "each_molecule's_bonds_to_the_face_Å": ["O–Al 1.87, O–Al 1.89", "O–Al 1.85, O–Al 1.92"], "packings_relaxed_with_the_potential": 480, "DFT's_other_packings_above_it_eV_per_molecule": [0.03, 0.05]}], "between_the_densities": {"molecules_per_nm²_with_the_lowest_energy_per_molecule": {"rev-vdW-DF2": 3.24, "r²SCAN+rVV10": 3.24, "optB88-vdW": 3.24, "BEEF-vdW": 3.24}, "one_density_is_within_0.05_eV_of_the_lowest_in_every_method": true, "energy_of_each_added_molecule_eV": {"from 2.59 to 3.24 per nm²": {"rev-vdW-DF2": -5.8, "r²SCAN+rVV10": -6.0, "optB88-vdW": -6.3, "BEEF-vdW": -5.6}, "from 3.24 to 4.32 per nm²": {"rev-vdW-DF2": -3.2, "r²SCAN+rVV10": -3.2, "optB88-vdW": -3.8, "BEEF-vdW": -3.1}}, "note": "An added molecule's energy is a small difference between two layers, which magnifies their errors several times."}, "structure_of_one_layer": {"molecules_per_nm²": 4.32, "cell_Å": [[-7.818, 1.462, 0.0], [-0.395, -5.849, 0.0], [0.0, 0.0, 48.0]], "atoms_Å": ["Al -1.43 -0.61 1.20 held", "N -2.65 -4.92 1.00 held", "Al -1.56 -3.67 1.76 held", "N -2.45 -2.00 1.84 held", "Al -0.40 -5.83 3.68 held", "N -1.29 -4.17 3.64 held", "Al -0.20 -2.92 4.51 held", "N -1.09 -1.24 4.53 held", "Al -6.85 -3.64 6.34", "N -7.75 -1.97 6.34", "Al -1.58 -3.65 7.25", "N -2.45 -1.97 7.24", "Al -7.83 1.48 9.04", "N -1.31 -4.18 9.08", "Al -0.21 -2.93 9.94", "N -3.83 -2.69 9.90", "Al -6.91 -3.54 1.20 held", "N -7.73 -1.99 1.00 held", "Al -6.64 -0.75 1.76 held", "N -7.53 0.93 1.84 held", "Al -5.49 -2.90 3.68 held", "N -6.37 -1.24 3.64 held", "Al -5.28 0.00 4.51 held", "N -6.57 -4.17 4.53 held", "Al -4.11 -2.18 6.35", "N -5.01 -0.51 6.33", "Al -6.64 -0.73 7.25", "N -7.55 0.95 7.25", "Al -5.43 -2.90 9.07", "N -6.37 -1.24 9.08", "Al -5.22 -0.00 9.90", "N -1.08 -1.26 9.91", "Al -4.17 -2.07 1.20 held", "N -4.99 -0.53 1.00 held", "Al -3.90 0.72 1.76 held", "N -5.19 -3.46 1.84 held", "Al -2.75 -1.44 3.68 held", "N -3.64 0.22 3.64 held", "Al -2.94 -4.38 4.51 held", "N -3.83 -2.71 4.53 held", "Al -1.37 -0.72 6.34", "N -2.66 -4.89 6.33", "Al -4.31 -5.10 7.21", "N -5.22 -3.43 7.24", "Al -2.78 -1.47 9.05", "N -3.62 0.23 8.99", "Al -3.02 -4.30 9.90", "N -6.55 -4.21 9.89", "O -2.63 0.80 11.62", "C -3.55 0.12 12.19", "O -4.69 -0.13 11.67", "C -3.28 -0.48 13.54", "C -2.06 0.03 14.30", "C -1.82 -0.83 15.55", "C -0.56 -0.48 16.33", "C -0.37 -1.37 17.55", "C 0.90 -1.09 18.34", "C 1.06 -2.00 19.56", "C 2.34 -1.74 20.36", "C 2.48 -2.64 21.58", "C 3.74 -2.37 22.40", "C 3.86 -3.25 23.65", "C 5.13 -2.98 24.45", "H -4.21 -0.39 14.13", "H -3.16 -1.56 13.33", "H -1.17 -0.02 13.65", "H -2.20 1.09 14.58", "H -1.76 -1.89 15.23", "H -2.70 -0.75 16.22", "H -0.59 0.58 16.65", "H 0.31 -0.58 15.65", "H -1.25 -1.26 18.22", "H -0.38 -2.43 17.23", "H 0.91 -0.04 18.67", "H 1.78 -1.22 17.68", "H 1.04 -3.06 19.24", "H 0.19 -1.87 20.23", "H 3.22 -1.87 19.70", "H 2.36 -0.68 20.68", "H 2.48 -3.70 21.26", "H 1.59 -2.52 22.23", "H 4.64 -2.51 21.77", "H 3.75 -1.31 22.71", "H 2.97 -3.10 24.29", "H 3.83 -4.32 23.34", "H 5.20 -3.65 25.33", "H 5.15 -1.94 24.82", "H 6.03 -3.14 23.84", "O -7.76 -2.12 11.58", "C -7.37 -1.62 12.75", "O -7.62 -0.47 13.11", "C -6.55 -2.61 13.55", "C -6.27 -2.24 15.00", "C -5.20 -3.14 15.61", "C -4.86 -2.81 17.06", "C -3.74 -3.69 17.62", "C -3.40 -3.39 19.08", "C -2.29 -4.28 19.63", "C -1.95 -4.01 21.09", "C -0.87 -4.93 21.64", "C -0.54 -4.69 23.11", "C 0.53 -5.65 23.65", "C 0.82 -5.46 25.14", "H -7.03 -3.60 13.47", "H -5.59 -2.70 12.99", "H -5.96 -1.18 15.06", "H -7.21 -2.30 15.58", "H -4.28 -3.07 15.00", "H -5.54 -4.20 15.55", "H -5.77 -2.92 17.69", "H -4.57 -1.74 17.14", "H -4.04 -4.75 17.53", "H -2.84 -3.56 17.00", "H -4.31 -3.51 19.70", "H -3.10 -2.33 19.18", "H -1.38 -4.16 19.01", "H -2.59 -5.34 19.52", "H -1.63 -2.95 21.21", "H -2.87 -4.12 21.70", "H 0.05 -4.82 21.03", "H -1.19 -5.99 21.51", "H -0.20 -3.65 23.25", "H -1.46 -4.80 23.71", "H 0.21 -6.69 23.46", "H 1.46 -5.51 23.07", "H 1.61 -6.14 25.49", "H -0.09 -5.65 25.74", "H 1.14 -4.42 25.35", "H -6.72 -3.88 10.85", "H -1.22 -0.98 10.90"]}, "run_times": ["rev-vdW-DF2 relaxation of a molecule in VASP, with the learned potential PET-MAD-S choosing the steps, 2 runs (41 atoms): 335 to 336 s each on 32 vCPUs (AMD EPYC).", "single points of a molecule in VASP, in rev-vdW-DF2, optB88-vdW, BEEF-vdW (41 atoms): 373 s on 32 vCPUs (AMD EPYC).", "single points of a molecule in VASP, in r²SCAN+rVV10 (41 atoms): 443 s on 32 vCPUs (AMD EPYC).", "search over packings with the learned potential PET-MAD-S and D3, 12 runs (70 to 162 atoms): 606 to 2,495 s each on 32 vCPUs (AMD EPYC, Intel Xeon).", "rev-vdW-DF2 relaxation in VASP, with the learned potential PET-MAD-S choosing the steps, 14 runs (73 to 162 atoms): 262 to 1,391 s each on 32 vCPUs (AMD EPYC, Intel Xeon).", "rev-vdW-DF2 relaxation in VASP, with the learned potential PET-MAD-S choosing the steps, 6 runs (32 to 48 atoms): 266 to 654 s each on 16 vCPUs (AMD EPYC).", "single points in VASP, in rev-vdW-DF2, optB88-vdW, BEEF-vdW, 4 runs (73 to 162 atoms): 230 to 1,222 s each on 32 vCPUs (AMD EPYC, Intel Xeon).", "single points in VASP, in r²SCAN+rVV10, 6 runs (32 to 162 atoms): 357 to 1,948 s each on 32 vCPUs (AMD EPYC, Intel Xeon).", "single points in VASP, in rev-vdW-DF2, with spin, 3 runs (73 to 162 atoms): 261 to 946 s each on 32 vCPUs (AMD EPYC).", "single points in VASP, in rev-vdW-DF2, optB88-vdW, BEEF-vdW, 2 runs (32 to 48 atoms): 349 to 635 s each on 16 vCPUs (AMD EPYC).", "search over packings with the learned potential PET-MAD-S and D3, 6 runs (43 to 73 atoms): 218 to 651 s each on 16 vCPUs (AMD EPYC)."]}